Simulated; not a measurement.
{"formula": "Ir2O2F3", "space_group": "C2/c", "property": "magnetic ground state among collinear orders", "method": {"name": "r²SCAN", "program": "dft", "known_error": "On oxides and halides that come out as metals without a U in our tests, it told rightly whether a magnet has a net moment or is an antiferromagnet in 25 of 44, and gave moments to 32 of 38 that have no magnetic order. Its competing phases and elements may have used one too. Put on one zero, their energies agreed within 0.13 meV per atom in nine of ten, but about one magnetic run in fifty ended in another state."}, "notes": ["The moments are spins alone, and a site's is that within a sphere whose radius is about 0.4 of its atom's shortest bond.", "The values with spin–orbit coupling rest on a further run, with no atom moved and the spins started along c. All the others leave it out.", "Without a U, r²SCAN can turn an insulating oxide or halide with moments into a metal.", "r²SCAN can give a metal moments that are too large, or that the real one lacks, and can choose the wrong order."], "caution": "Some of these results are doubtful; see the notes after them.", "values": {"magnetic_order": "antiferromagnetic", "kind_of_order_is_decided_in_this_method": false, "net_moment_μB_per_formula_unit": 0.0, "site_moments_μB": {"Ir": [0.15, -0.15], "O": [0.09, -0.09]}, "with_spin_orbit": {"sizes_of_spin_moments_μB": {"Ir": 0.07}}, "without_it_on_the_same_k_points": {"sizes_of_spin_moments_μB": {"Ir": 0.16}}, "list_of_orders": [{"order": "the ground state's order (spins opposed in all of the Ir–Ir pairs at 3.74 Å)", "energy_meV_per_magnetic_atom": 0.0}, {"order": "parallel spins", "energy_meV_per_magnetic_atom": 0}, {"order": "no moments", "energy_meV_per_magnetic_atom": 4.1}]}, "structure": {"cell": {"a": 12.505, "b": 4.675, "c": 5.495, "beta": 99.14}, "sites": [["Ir", "8f", 0.1514, 0.2395, 0.2944], ["O", "8f", 0.2034, 0.089, 0.629], ["F", "4e", 0, 0.063, 0.25], ["F", "8f", 0.0964, 0.4161, 0.9585]], "relaxed_in": "r²SCAN", "starting_structure": "a guess, made by putting other elements into another crystal's structure, and relaxing or resizing it with learned potentials"}, "ground_state": {"method": "r²SCAN", "program": "dft", "energy_above_hull_meV_per_atom": 0}, "notes_on_the_results": {"notes": ["By their coarse meshes of k-points, the list's energies can be several meV off.", "The magnetic order is undecided, since the lowest states are too close to rank with confidence. One of them has a net moment of 0.6 μB per formula unit, and the values are for another. Spins are parallel out to 3.67 Å, and opposed in all of the Ir–Ir pairs at 3.74 Å and in none at 4.37 Å. The spins form (100) layers 2.4 to 3.7 Å apart, two up and two down.", "This is the lowest state found from ten collinear starts. The list's distances and energies, per Ir, are from rougher runs with fewer k-points, on the structure relaxed from parallel spins. With the full k-points, and relaxed only where that promised a gain, this state lies 0.4 meV per Ir below parallel spins. Relaxing this order promised next to no gain, so its structure is the one to which the parallel start relaxed.", "Spin–orbit coupling takes the ground state's density of states at the Fermi level from 0.34 to 0.48 per eV per atom."]}}